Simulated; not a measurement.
{"series": "Adsorption of NH2 on amorphous Al₂O₃", "what_changes": "how the surface is ended", "about": "These values are gathered from the members' own records, and the series may have further members that aren't given here. A pair of members is compared in the methods that have both. The methods disagree on it if two put it in opposite orders, each by more than any stated margin, and it's otherwise too close to tell if one is within that margin. Signs are counted likewise. A percentage is null where the mean size is within the margin. Agreement between methods doesn't show that they're right.", "quantities": [{"quantity": "adsorption energy, in eV", "methods_and_checks": ["Plane-wave PAW DFT, with one adsorbate in a periodic slab's cell. A learned potential proposed the poses, r²SCAN+rVV10 relaxed the best, and the other functionals took its lowest structure, which they relaxed again on metals and left as it was elsewhere, so another form may be lower in them. Each value is for the lowest structure found in which the adsorbate stays whole, counted from the clean slab and the free adsorbate, and is negative for binding. A member that reacted in every start, or in effect in its lowest structure, is missing. Reactions weren't searched for and no barrier was calculated, so a member with no remark on a lower product may be only metastable too. Members can also differ in their cell, as each one's coverage shows, and unlike surfaces in their slab's thickness and in how fully they're ended."], "members": [{"member": "bare amorphous Al₂O₃", "note": "0.9 per nm²; N bonded to the surface's Al at 1.89 Å; its class is unchecked against measurements. ", "r²SCAN+rVV10": -1.72, "rev-vdW-DF2": -1.8, "RPBE-D3": -1.65, "HSE06-D3": -1.57, "ωB97M-V": -1.41}, {"member": "amorphous Al₂O₃ with 7.2 F per nm²", "note": "0.9 per nm²; N bonded to the surface's Al at 1.99 Å; counted from a metastable form of the clean slab; its class is unchecked against measurements", "r²SCAN+rVV10": -1.5, "rev-vdW-DF2": -1.43, "RPBE-D3": -1.33, "HSE06-D3": -1.42, "ωB97M-V": -1.42}, {"member": "amorphous Al₂O₃ with 7.2 OH per nm²", "note": "0.9 per nm²; N bonded to the surface's Al at 2.00 Å; counted from a metastable form of the clean slab; its class is unchecked against measurements", "r²SCAN+rVV10": -1.07, "rev-vdW-DF2": -1.06, "RPBE-D3": -0.96, "HSE06-D3": -0.97, "ωB97M-V": -0.98}], "agreement": {"margin": 0.05, "all methods": {"on_each_member's_sign": {"agree": 3, "disagree": 0}, "on_each_pair's_order": {"agree": 2, "disagree": 0, "too_close_to_tell": 1}}, "rev-vdW-DF2 against r²SCAN+rVV10": {"on_each_member's_sign": {"agree": 3, "disagree": 0}, "on_each_pair's_order": {"agree": 3, "disagree": 0}, "mean_difference": 0.0, "mean_absolute_difference_as_percent_of_the_mean_size": 3.7, "mean_absolute_difference_in_changes_between_members_as_percent_of_their_mean_size": 23.1}, "RPBE-D3 against r²SCAN+rVV10": {"on_each_member's_sign": {"agree": 3, "disagree": 0}, "on_each_pair's_order": {"agree": 3, "disagree": 0}, "mean_difference": 0.117, "mean_absolute_difference_as_percent_of_the_mean_size": 8.2, "mean_absolute_difference_in_changes_between_members_as_percent_of_their_mean_size": 15.4}, "HSE06-D3 against r²SCAN+rVV10": {"on_each_member's_sign": {"agree": 3, "disagree": 0}, "on_each_pair's_order": {"agree": 3, "disagree": 0}, "mean_difference": 0.11, "mean_absolute_difference_as_percent_of_the_mean_size": 7.7, "mean_absolute_difference_in_changes_between_members_as_percent_of_their_mean_size": 10.8}, "ωB97M-V against r²SCAN+rVV10": {"on_each_member's_sign": {"agree": 3, "disagree": 0}, "on_each_pair's_order": {"agree": 2, "disagree": 0, "too_close_to_tell": 1}, "mean_difference": 0.16, "mean_absolute_difference_as_percent_of_the_mean_size": 11.2, "mean_absolute_difference_in_changes_between_members_as_percent_of_their_mean_size": 35.4}}}]}